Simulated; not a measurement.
{"material": "F-43m BeS(110) on Pnma Sn₂S₃(001)", "family": "junctions of semiconductors and insulators", "design": {"substrate": "Sn2S3", "film": "BeS", "fit": 1}, "method": "One abrupt interface between two stoichiometric slabs in vacuum, at 0 K, with the film strained to the substrate. Indices are on the axes of each space group's standard setting. Each crystal was relaxed beforehand in r²SCAN+rVV10 in VASP. The learned potential PET-MAD ranked its faces and endings, and with D3 chose the arrangement, and but for magnetic metals and some other magnets set the film's thinning and inner displacements and each slab's far face, which DFT holds as they are. r²SCAN+rVV10 in our DFT code (PAW, 480 eV, dipole correction) relaxed up to 6 Å on each side of the interface, and the same atoms of each slab alone, for up to three pairs of endings. The values are those of the pair with the highest work of separation less the cost of its two cuts, which is the potential's less what the bare slabs gain in DFT. Band edges are those of the unstrained bulk crystals in HSE06, plus any spin–orbit shift from r²SCAN in VASP, lined up by the atoms' potentials in each slab's middle, and followed to the interface along any field there.", "check_against_measurements": {"summary": "The valence offsets were compared with published measurements on 103 pairs, whatever face was measured, and the conduction offsets on 40, many of them derived from measured gaps. They were 0.91 and 0.93 eV off (root mean square). Half of the valence offsets were within 0.38 eV, but 19 missed by over 1 eV, and the worst by 3.9 eV. Sorted afterwards, those with a face that is said to be made neutral by a partly filled plane, or with a warning of a field, did no better than predicting no change, and those with a gap of over 6 eV were about 1.2 eV off. The work and the dipole are unchecked. About a fifth of the library was added after this comparison: most of its magnets, ordered alloys and semimetals, every crystal of over 24 atoms, and those with Pr, Nd or a noble gas.", "properties": {"valence offset": {"bar": "missed, with a mean error in a change of 0.92 eV, against a bar of 0.35 and 1.76 for predicting no change", "least_change_taken_as_resolved": "0.95 eV"}, "conduction offset": {"bar": "missed, with a mean error in a change of 0.70 eV, against a bar of 0.35 and 1.42 for predicting no change", "least_change_taken_as_resolved": "0.95 eV"}}}, "known_limit": "Our DFT code often warns that a k-mesh, which is shifted off Γ, lacks the crystal's symmetry. For 107 bulk crystals with that warning, the HSE06 gaps were within 0.1 eV of VASP's. Its effect on the slabs is untested.", "warnings": ["Nothing tests how far the two crystals would react in time, or whether this interface could be grown. Other faces, endings or oxygen contents can give very different values."], "substrate": {"formula": "Sn2S3", "space_group": "Pnma", "lattice_lengths_A": [8.954, 3.755, 14.103], "face": "(001)", "cells_in_the_ending": 1, "outer_planes_before_relaxing": "S, Sn at 0.6 Å, S at 1.5 Å, Sn at 2.3 Å", "on_the_relaxed_bare_face": "each element's outermost atom lies at a depth of 0.0 Å for S and 0.7 Å for Sn", "hse06_gap_eV": 1.22, "r2scan_rvv10_gap_without_spin_orbit_coupling_eV": 0.81, "spin_orbit_coupling_included": true, "bare_ionisation_energy_eV": 5.61, "bare_electron_affinity_eV": 4.39}, "film": {"formula": "BeS", "space_group": "F-43m", "lattice_lengths_A": [4.865, 4.865, 4.865], "face": "(110)", "cells_in_the_ending": 1, "outer_planes_before_relaxing": "BeS, BeS at 1.7 Å", "on_the_relaxed_bare_face": "each element's outermost atom lies at a depth of 0.0 Å for S and 0.5 Å for Be", "note": "The lattice lengths are the unstrained crystal's, and the bare levels the strained film's.", "hse06_gap_eV": 4.08, "r2scan_rvv10_gap_without_spin_orbit_coupling_eV": 3.53, "spin_orbit_coupling_included": false, "bare_ionisation_energy_eV": 7.19, "bare_electron_affinity_eV": 3.11}, "fit": "6 cells of BeS(110) on 3 of Sn₂S₃(001), with [001] along [1-10], in 100.9 Å² and 252 atoms; the film is strained by +2.7% and −2.2% in the plane and +0.2% along its normal", "values": {"valence_offset_eV": -1.28, "conduction_offset_eV": 1.58, "work_of_separation_J_per_m2": 0.21, "shortest_distance_across_A": 2.38, "interface_dipole_eV": 0.29, "alignment": "straddling (type I), with the lower conduction edge in Sn₂S₃ and the higher valence edge in Sn₂S₃"}, "standard_errors": {}, "definitions": {"valence_offset_eV": "The film's valence edge less the substrate's.", "conduction_offset_eV": "The film's conduction edge less the substrate's.", "work_of_separation_J_per_m2": "The energy to part the interface into two relaxed slabs, with the film still strained.", "shortest_distance_across_A": "The shortest distance between an atom of the substrate and one of the film.", "interface_dipole_eV": "How far joining raises the film's levels against the substrate's, from where a common vacuum level puts them."}, "search": ["the learned potential PET-MAD, with D3's dispersion, relaxed 32 placings, and has a work of separation of 0.24 J/m² for this one", "Sn₂S₃ ends, before relaxing and in one cell of its face, in S, Sn at 0.6 Å, S at 1.5 Å, Sn at 2.3 Å", "BeS ends, before relaxing and in one cell of its face, in BeS, BeS at 1.7 Å"], "other_endings": [], "bonding": "shortest distance across 2.38 Å (Be–S, the film's atom first); contacts within 1.17 times their covalent radii and 0.7 Å of both atoms' shortest: none", "structure": {"cell_A": [[3.755, 8.954, 0.0], [-11.266, 0.0, 0.0], [0.0, 0.0, 60.48]], "symbols": "S Sn S Sn S S Sn S Sn S S Sn S Sn S S Sn S Sn S S Sn S Sn S S Sn S Sn S S Sn S Sn S S Sn S Sn S S Sn S Sn S S Sn S Sn S S Sn S Sn S S Sn S Sn S S Sn S Sn S S Sn S Sn S S Sn S Sn S S Sn S Sn S S Sn S Sn S S Sn S Sn S S Sn S Sn S S Sn S Sn S S Sn S Sn S S Sn S Sn S S Sn S Sn S S Sn S Sn S Be S Be S Be S Be S Be S Be S Be S Be S Be S Be S Be S Be S Be S Be S Be S Be S Be S Be S Be S Be S Be S Be S Be S Be S Be S Be S Be S Be S Be S Be S Be S Be S Be S Be S Be S Be S Be S Be S Be S Be S Be S Be S Be S Be S Be S Be S Be S Be S Be S Be S Be S Be S Be S Be S Be S Be S Be S Be S Be S Be S Be S Be S Be S Be S Be S Be S", "substrate_atoms": 120, "positions_from_the_learned_potential_A": [[-4.7, 7.04, 6.84], [-6.57, 8.74, 7.56], [-6.58, 4.22, 8.31], [-4.7, 5.85, 9.05], [-4.7, 1.44, 9.82], [-6.57, 7.45, 9.85], [-6.57, 3.03, 10.57], [-4.69, 4.66, 11.34], [-4.69, 0.17, 12.22], [-6.57, 1.92, 12.84], [-6.57, 6.39, 13.9], [-4.69, 4.65, 14.52], [-4.69, 0.18, 15.4], [-6.57, 7.49, 16.16], [-6.57, 3.02, 16.84], [-4.69, 5.93, 16.95], [-4.69, 1.46, 17.63], [-6.57, 8.78, 18.4], [-6.57, 4.31, 19.27], [-4.69, 2.56, 19.89], [-4.69, 7.04, 20.96], [-6.57, 8.78, 21.57], [-6.57, 4.3, 22.45], [-4.69, 5.94, 23.22], [-4.69, 1.45, 23.89], [-6.57, 7.5, 24.0], [-6.57, 3.01, 24.68], [-4.69, 4.65, 25.45], [-4.69, 0.17, 26.32], [-6.57, 1.92, 26.94], [-6.57, 6.39, 28.01], [-4.69, 4.65, 28.63], [-4.68, 0.2, 29.5], [-6.59, 7.48, 30.28], [-6.52, 3.02, 30.88], [-4.67, 5.94, 31.03], [-4.67, 1.42, 31.8], [-6.55, 8.71, 32.52], [-6.58, 4.37, 33.16], [-4.69, 2.76, 33.96], [-0.94, 7.04, 6.84], [-2.82, 8.74, 7.56], [-2.82, 4.22, 8.31], [-0.94, 5.85, 9.05], [-0.94, 1.44, 9.82], [-2.82, 7.45, 9.85], [-2.82, 3.03, 10.57], [-0.94, 4.66, 11.34], [-0.94, 0.17, 12.22], [-2.82, 1.92, 12.84], [-2.82, 6.39, 13.9], [-0.94, 4.65, 14.52], [-0.94, 0.18, 15.4], [-2.82, 7.49, 16.16], [-2.82, 3.02, 16.84], [-0.94, 5.93, 16.95], [-0.94, 1.46, 17.63], [-2.82, 8.78, 18.4], [-2.82, 4.31, 19.27], [-0.94, 2.56, 19.89], [-0.94, 7.04, 20.96], [-2.82, 8.78, 21.57], [-2.82, 4.3, 22.45], [-0.94, 5.94, 23.22], [-0.94, 1.45, 23.89], [-2.82, 7.5, 24.0], [-2.82, 3.01, 24.68], [-0.94, 4.65, 25.45], [-0.94, 0.17, 26.32], [-2.82, 1.92, 26.94], [-2.82, 6.39, 28.01], [-0.94, 4.65, 28.63], [-0.94, 0.16, 29.5], [-2.78, 7.52, 30.27], [-2.76, 2.94, 30.98], [-0.94, 5.94, 31.02], [-0.94, 1.32, 31.79], [-2.82, 8.77, 32.5], [-2.78, 4.39, 33.25], [-1.02, 2.54, 34.08], [2.81, 7.04, 6.84], [0.94, 8.74, 7.56], [0.93, 4.22, 8.31], [-8.45, 5.85, 9.05], [-8.45, 1.44, 9.82], [0.94, 7.45, 9.85], [0.94, 3.03, 10.57], [-8.45, 4.66, 11.34], [-8.45, 0.17, 12.22], [-10.33, 1.92, 12.84], [0.94, 6.39, 13.9], [-8.45, 4.65, 14.52], [-8.45, 0.18, 15.4], [0.94, 7.49, 16.16], [0.94, 3.02, 16.84], [-8.45, 5.93, 16.95], [-8.45, 1.46, 17.63], [0.94, 8.78, 18.4], [0.94, 4.31, 19.27], [-8.45, 2.56, 19.89], [2.82, 7.04, 20.96], [0.94, 8.78, 21.57], [0.94, 4.3, 22.45], [-8.45, 5.94, 23.22], [-8.45, 1.45, 23.89], [0.94, 7.5, 24.0], [0.94, 3.01, 24.68], [-8.45, 4.65, 25.45], [-8.45, 0.17, 26.32], [-10.33, 1.92, 26.94], [0.94, 6.39, 28.01], [-8.45, 4.65, 28.63], [-8.46, 0.16, 29.45], [0.93, 7.51, 30.27], [0.82, 3.01, 31.02], [-8.48, 5.91, 31.03], [-8.47, 1.44, 31.62], [0.93, 8.7, 32.55], [0.93, 4.24, 33.48], [-8.41, 2.58, 33.77], [-7.03, 6.05, 53.15], [-6.95, 1.67, 53.64], [-6.53, 2.75, 51.89], [-7.61, 4.61, 51.83], [-7.16, 5.74, 50.1], [-6.98, 1.63, 50.13], [-6.53, 2.75, 48.41], [-7.61, 4.61, 48.41], [-7.16, 5.74, 46.68], [-6.98, 1.62, 46.68], [-6.53, 2.75, 44.96], [-7.61, 4.61, 44.96], [-7.16, 5.74, 43.24], [-6.98, 1.62, 43.24], [-6.53, 2.75, 41.51], [-7.61, 4.61, 41.51], [-7.16, 5.75, 39.83], [-6.99, 1.62, 39.82], [-6.52, 2.74, 38.09], [-7.6, 4.61, 38.11], [-7.05, 6.04, 36.77], [-6.93, 1.65, 36.4], [-8.91, 1.58, 53.15], [-5.08, 6.15, 53.64], [-4.66, 7.23, 51.89], [-9.49, 0.13, 51.83], [-9.04, 1.26, 50.1], [-5.1, 6.11, 50.13], [-4.65, 7.23, 48.41], [-9.48, 0.13, 48.41], [-9.04, 1.26, 46.68], [-5.1, 6.1, 46.68], [-4.65, 7.23, 44.96], [-9.48, 0.13, 44.96], [-9.04, 1.26, 43.24], [-5.1, 6.1, 43.24], [-4.65, 7.23, 41.51], [-9.48, 0.13, 41.51], [-9.05, 1.25, 39.81], [-5.1, 6.11, 39.79], [-4.66, 7.22, 38.03], [-9.5, 0.12, 38.07], [-8.89, 1.58, 36.77], [-5.09, 6.13, 36.27], [-3.9, 4.56, 53.15], [-3.83, 0.18, 53.64], [-3.4, 1.26, 51.89], [-4.48, 3.11, 51.83], [-4.03, 4.25, 50.1], [-3.85, 0.14, 50.13], [-3.4, 1.26, 48.41], [-4.48, 3.11, 48.41], [-4.03, 4.24, 46.68], [-3.85, 0.13, 46.68], [-3.4, 1.26, 44.96], [-4.48, 3.11, 44.96], [-4.03, 4.24, 43.24], [-3.85, 0.13, 43.24], [-3.4, 1.26, 41.51], [-4.48, 3.11, 41.51], [-4.02, 4.25, 39.82], [-3.85, 0.15, 39.78], [-3.38, 1.24, 38.01], [-4.47, 3.1, 38.1], [-3.94, 4.53, 36.74], [-3.83, 0.14, 36.27], [-5.78, 0.08, 53.15], [-1.95, 4.66, 53.64], [-1.53, 5.74, 51.89], [-2.6, 7.59, 51.83], [-2.15, 8.73, 50.1], [-1.97, 4.61, 50.13], [-1.52, 5.74, 48.41], [-2.6, 7.59, 48.41], [-2.15, 8.72, 46.68], [-1.97, 4.61, 46.68], [-1.52, 5.74, 44.96], [-2.6, 7.59, 44.96], [-2.15, 8.72, 43.24], [-1.97, 4.61, 43.24], [-1.52, 5.74, 41.51], [-2.6, 7.59, 41.51], [-2.15, 8.73, 39.82], [-1.97, 4.6, 39.8], [-1.53, 5.74, 38.07], [-2.61, 7.57, 38.1], [-5.76, 0.05, 36.79], [-1.97, 4.68, 36.33], [-0.77, 3.07, 53.15], [3.06, 7.64, 53.64], [3.48, 8.72, 51.89], [-1.35, 1.62, 51.83], [-0.9, 2.76, 50.1], [3.03, 7.6, 50.13], [3.48, 8.72, 48.41], [-1.35, 1.62, 48.41], [-0.9, 2.75, 46.68], [3.03, 7.59, 46.68], [3.48, 8.72, 44.96], [-1.35, 1.62, 44.96], [-0.9, 2.75, 43.24], [3.03, 7.59, 43.24], [3.48, 8.72, 41.51], [-1.35, 1.62, 41.51], [-0.91, 2.73, 39.77], [3.03, 7.61, 39.78], [3.46, 8.72, 37.99], [-1.34, 1.63, 37.99], [-0.85, 2.91, 36.36], [3.05, 7.6, 36.24], [1.11, 7.55, 53.15], [1.18, 3.16, 53.64], [1.6, 4.24, 51.89], [0.52, 6.1, 51.83], [0.98, 7.23, 50.1], [1.16, 3.12, 50.13], [1.6, 4.24, 48.41], [0.53, 6.1, 48.41], [0.98, 7.23, 46.68], [1.16, 3.11, 46.68], [1.6, 4.24, 44.96], [0.53, 6.1, 44.96], [0.98, 7.23, 43.24], [1.16, 3.11, 43.24], [1.6, 4.24, 41.51], [0.53, 6.1, 41.51], [0.98, 7.25, 39.83], [1.15, 3.11, 39.81], [1.61, 4.28, 38.12], [0.52, 6.11, 38.11], [1.1, 7.52, 36.75], [1.19, 3.22, 36.42]], "relaxed_positions_A": [[-4.7, 7.04, 6.84], [-6.57, 8.74, 7.56], [-6.58, 4.22, 8.31], [-4.7, 5.85, 9.05], [-4.7, 1.44, 9.82], [-6.57, 7.45, 9.85], [-6.57, 3.03, 10.57], [-4.69, 4.66, 11.34], [-4.69, 0.17, 12.22], [-6.57, 1.92, 12.84], [-6.57, 6.39, 13.9], [-4.69, 4.65, 14.52], [-4.69, 0.18, 15.4], [-6.57, 7.49, 16.16], [-6.57, 3.02, 16.84], [-4.69, 5.93, 16.95], [-4.69, 1.46, 17.63], [-6.57, 8.78, 18.4], [-6.57, 4.31, 19.27], [-4.69, 2.56, 19.89], [-4.69, 7.04, 20.96], [-6.57, 8.78, 21.57], [-6.57, 4.3, 22.45], [-4.69, 5.94, 23.22], [-4.69, 1.45, 23.89], [-6.57, 7.5, 24.0], [-6.57, 3.01, 24.68], [-4.69, 4.65, 25.45], [-4.69, 0.17, 26.32], [-6.57, 1.92, 26.94], [-6.57, 6.39, 28.01], [-4.69, 4.65, 28.63], [-4.68, 0.2, 29.5], [-6.59, 7.48, 30.28], [-6.53, 3.01, 30.88], [-4.68, 5.93, 31.05], [-4.68, 1.42, 31.79], [-6.55, 8.71, 32.51], [-6.6, 4.36, 33.15], [-4.69, 2.76, 33.95], [-0.94, 7.04, 6.84], [-2.82, 8.74, 7.56], [-2.82, 4.22, 8.31], [-0.94, 5.85, 9.05], [-0.94, 1.44, 9.82], [-2.82, 7.45, 9.85], [-2.82, 3.03, 10.57], [-0.94, 4.66, 11.34], [-0.94, 0.17, 12.22], [-2.82, 1.92, 12.84], [-2.82, 6.39, 13.9], [-0.94, 4.65, 14.52], [-0.94, 0.18, 15.4], [-2.82, 7.49, 16.16], [-2.82, 3.02, 16.84], [-0.94, 5.93, 16.95], [-0.94, 1.46, 17.63], [-2.82, 8.78, 18.4], [-2.82, 4.31, 19.27], [-0.94, 2.56, 19.89], [-0.94, 7.04, 20.96], [-2.82, 8.78, 21.57], [-2.82, 4.3, 22.45], [-0.94, 5.94, 23.22], [-0.94, 1.45, 23.89], [-2.82, 7.5, 24.0], [-2.82, 3.01, 24.68], [-0.94, 4.65, 25.45], [-0.94, 0.17, 26.32], [-2.82, 1.92, 26.94], [-2.82, 6.39, 28.01], [-0.94, 4.65, 28.63], [-0.94, 0.16, 29.5], [-2.79, 7.52, 30.26], [-2.78, 2.94, 30.97], [-0.94, 5.93, 31.03], [-0.95, 1.33, 31.79], [-2.82, 8.77, 32.5], [-2.78, 4.39, 33.23], [-1.02, 2.53, 34.07], [2.81, 7.04, 6.84], [0.94, 8.74, 7.56], [0.93, 4.22, 8.31], [-8.45, 5.85, 9.05], [-8.45, 1.44, 9.82], [0.94, 7.45, 9.85], [0.94, 3.03, 10.57], [-8.45, 4.66, 11.34], [-8.45, 0.17, 12.22], [-10.33, 1.92, 12.84], [0.94, 6.39, 13.9], [-8.45, 4.65, 14.52], [-8.45, 0.18, 15.4], [0.94, 7.49, 16.16], [0.94, 3.02, 16.84], [-8.45, 5.93, 16.95], [-8.45, 1.46, 17.63], [0.94, 8.78, 18.4], [0.94, 4.31, 19.27], [-8.45, 2.56, 19.89], [2.82, 7.04, 20.96], [0.94, 8.78, 21.57], [0.94, 4.3, 22.45], [-8.45, 5.94, 23.22], [-8.45, 1.45, 23.89], [0.94, 7.5, 24.0], [0.94, 3.01, 24.68], [-8.45, 4.65, 25.45], [-8.45, 0.17, 26.32], [-10.33, 1.92, 26.94], [0.94, 6.39, 28.01], [-8.45, 4.65, 28.63], [-8.46, 0.16, 29.44], [0.93, 7.51, 30.26], [0.83, 3.0, 30.99], [-8.48, 5.91, 31.04], [-8.47, 1.43, 31.63], [0.92, 8.7, 32.54], [0.91, 4.23, 33.41], [-8.44, 2.57, 33.79], [-7.03, 6.06, 53.18], [-6.95, 1.68, 53.67], [-6.53, 2.75, 51.92], [-7.61, 4.61, 51.86], [-7.16, 5.75, 50.13], [-6.98, 1.63, 50.16], [-6.53, 2.76, 48.44], [-7.6, 4.61, 48.44], [-7.15, 5.74, 46.71], [-6.98, 1.63, 46.71], [-6.53, 2.76, 44.99], [-7.6, 4.61, 44.99], [-7.15, 5.74, 43.27], [-6.98, 1.63, 43.27], [-6.53, 2.76, 41.54], [-7.6, 4.61, 41.54], [-7.15, 5.76, 39.85], [-6.98, 1.63, 39.84], [-6.51, 2.75, 38.11], [-7.59, 4.61, 38.13], [-7.04, 6.03, 36.77], [-6.92, 1.64, 36.41], [-8.9, 1.58, 53.18], [-5.07, 6.15, 53.67], [-4.65, 7.23, 51.92], [-9.49, 0.13, 51.86], [-9.03, 1.27, 50.13], [-5.1, 6.11, 50.16], [-4.65, 7.23, 48.44], [-9.48, 0.13, 48.44], [-9.03, 1.26, 46.71], [-5.1, 6.1, 46.71], [-4.65, 7.23, 44.99], [-9.48, 0.13, 44.99], [-9.03, 1.26, 43.27], [-5.1, 6.1, 43.27], [-4.65, 7.23, 41.54], [-9.48, 0.13, 41.54], [-9.04, 1.26, 39.84], [-5.09, 6.11, 39.82], [-4.65, 7.22, 38.04], [-9.49, 0.12, 38.09], [-8.89, 1.56, 36.77], [-5.08, 6.13, 36.28], [-3.9, 4.57, 53.18], [-3.82, 0.18, 53.67], [-3.4, 1.26, 51.92], [-4.48, 3.12, 51.86], [-4.03, 4.25, 50.13], [-3.85, 0.14, 50.16], [-3.4, 1.26, 48.44], [-4.47, 3.12, 48.44], [-4.03, 4.25, 46.71], [-3.85, 0.13, 46.71], [-3.4, 1.26, 44.99], [-4.47, 3.12, 44.99], [-4.03, 4.25, 43.27], [-3.85, 0.13, 43.27], [-3.4, 1.26, 41.54], [-4.47, 3.12, 41.54], [-4.02, 4.25, 39.84], [-3.85, 0.15, 39.81], [-3.38, 1.24, 38.02], [-4.46, 3.11, 38.12], [-3.93, 4.51, 36.75], [-3.82, 0.14, 36.29], [-5.78, 0.09, 53.18], [-1.94, 4.66, 53.67], [-1.52, 5.74, 51.92], [-2.6, 7.6, 51.86], [-2.15, 8.73, 50.13], [-1.97, 4.62, 50.16], [-1.52, 5.74, 48.44], [-2.6, 7.6, 48.44], [-2.15, 8.72, 46.71], [-1.97, 4.61, 46.71], [-1.52, 5.74, 44.99], [-2.6, 7.6, 44.99], [-2.15, 8.72, 43.27], [-1.97, 4.61, 43.27], [-1.52, 5.74, 41.54], [-2.6, 7.6, 41.54], [-2.15, 8.73, 39.85], [-1.96, 4.61, 39.82], [-1.52, 5.73, 38.08], [-2.6, 7.57, 38.12], [-5.76, 0.03, 36.79], [-1.96, 4.67, 36.34], [-0.77, 3.07, 53.18], [3.06, 7.65, 53.67], [3.48, 8.72, 51.92], [-1.35, 1.63, 51.86], [-0.9, 2.76, 50.13], [3.04, 7.6, 50.16], [3.49, 8.72, 48.44], [-1.34, 1.63, 48.44], [-0.9, 2.76, 46.71], [3.04, 7.6, 46.71], [3.49, 8.72, 44.99], [-1.34, 1.63, 44.99], [-0.9, 2.76, 43.27], [3.04, 7.6, 43.27], [3.49, 8.72, 41.54], [-1.34, 1.63, 41.54], [-0.9, 2.74, 39.79], [3.04, 7.62, 39.81], [3.47, 8.72, 38.01], [-1.34, 1.63, 38.02], [-0.84, 2.91, 36.41], [3.06, 7.61, 36.26], [1.11, 7.55, 53.18], [1.18, 3.17, 53.67], [1.61, 4.25, 51.92], [0.53, 6.1, 51.86], [0.98, 7.24, 50.13], [1.16, 3.13, 50.16], [1.61, 4.25, 48.44], [0.53, 6.1, 48.44], [0.98, 7.23, 46.71], [1.16, 3.12, 46.71], [1.61, 4.25, 44.99], [0.53, 6.1, 44.99], [0.98, 7.23, 43.27], [1.16, 3.12, 43.27], [1.61, 4.25, 41.54], [0.53, 6.1, 41.54], [0.98, 7.25, 39.85], [1.16, 3.12, 39.84], [1.61, 4.27, 38.14], [0.53, 6.11, 38.13], [1.11, 7.51, 36.76], [1.2, 3.2, 36.44]], "largest_force_eV_per_A": 0.026}, "run_times": ["structure search with the learned potential PET-MAD and D3 (252 atoms): 1,008 s on 16 vCPUs (AMD EPYC).", "r²SCAN+rVV10 potentials and edges of a bulk crystal in our DFT code, 2 runs (2 to 20 atoms): 4 to 20 s each on 16 vCPUs (AMD EPYC).", "HSE06 band edges of a bulk crystal in our DFT code (20 atoms): 7 s on 60 vCPUs (AMD EPYC).", "HSE06 band edges of a bulk crystal in our DFT code (2 atoms): 6 s on 16 vCPUs (AMD EPYC).", "r²SCAN+rVV10 relaxation of a slab in our DFT code, 3 runs (120 to 252 atoms): 54 to 291 s each on 16 vCPUs (AMD EPYC).", "r²SCAN+rVV10 single point of a slab in our DFT code, 3 runs (120 to 252 atoms): 96 to 272 s each on 16 vCPUs (AMD EPYC, Intel Xeon)."]}